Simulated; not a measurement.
{"formula": "Rb5Te3", "space_group": "I4/m", "property": "effective masses", "method": {"name": "r²SCAN+rVV10 without spin–orbit coupling or phonons, as the bare bands' conductivity masses, averaged over each edge's carriers at 300 K", "program": "The DFT code and BoltzTraP2 26.3.1"}, "notes": ["A carrier's mass is the harmonic mean over directions.", "The distance to the next band is the least at one k-point, among the states within 0.1 eV of the edge.", "A density-of-states mass gives the effective density of states at 300 K, and can lie under the conductivity mass where a band isn't parabolic.", "Spin–orbit coupling on its heavy atoms can change the masses markedly.", "Values are capped at 50 mₑ. A heavier mass is only rough, and the interpolation's noise can make it far too light.", "Coordinates of k are in the reciprocal axes of the conventional cell.", "The remaining notes are on the crystal's structure and ground state.", "Without spin–orbit coupling, a narrow gap in r²SCAN+rVV10 of a compound of Sb, Te, Hg or Tl can be too wide as well as too narrow.", "With spin–orbit coupling a gap in r²SCAN+rVV10 is usually too narrow, so it needn't be nearer the real one than the gap without."], "caution": "Some of these results are doubtful; see the notes after them.", "values": {"electron_mass_mₑ": 0.32, "electron_masses_by_direction_mₑ": {"in the ab plane": "over 50", "along c": 0.11}, "electron_density_of_states_mass_mₑ": 3.3, "effective_density_of_conduction_states_at_300_K_per_cm3": 1.5e+20, "conduction_bottom_at": "zone-boundary point k = (0.5, 0, 0.5)", "distance_to_the_next_conduction_band_eV": 2.99, "hole_mass_mₑ": 5.2, "hole_masses_by_direction_mₑ": {"in the ab plane": 6.5, "along c": 3.7}, "hole_density_of_states_mass_mₑ": 4.1, "effective_density_of_valence_states_at_300_K_per_cm3": 2.1e+20, "valence_top_at": "zone-boundary point k = (1, 0, 0)", "distance_to_the_next_valence_band_eV": 0.0}, "structure": {"cell": {"a": 14.204, "c": 6.62}, "sites": [["Rb", "4d", 0, 0.5, 0.25], ["Rb", "8h", 0.0879, 0.2182, 0], ["Rb", "8h", 0.2744, 0.4089, 0], ["Te", "4e", 0, 0, 0.2877], ["Te", "8h", 0.156, 0.6564, 0]], "relaxed_in": "r²SCAN+rVV10", "starting_structure": "a guess, made by putting other elements into another crystal's structure, and relaxing or resizing it with learned potentials"}, "ground_state": {"method": "r²SCAN+rVV10", "program": "dft", "energy_above_hull_meV_per_atom": 0, "magnetic_order": "none"}, "notes_on_the_results": {"notes": ["Electrons, whose edge lies at the zone-boundary point k = (0.5, 0, 0.5): 11000 mₑ in the ab plane and 0.11 along c, with a harmonic mean of 0.32. Their density-of-states mass, with all bands and valleys, is 3.26 mₑ. At the edge's own wavevector, the next band lies 3.30 eV higher. Among the states within 0.1 eV of the edge, that vertical distance falls to about 2.99 eV.", "The gap of these bands, 0.55 eV, is well under HSE06's with spin–orbit coupling, 0.92, so a light band's mass is probably too light."], "on_the_method": {"known_error": "We have no test on bands as narrow as its holes', whose masses depend strongly on the functional, and whose real carriers often hop as small polarons."}}, "run_times": {"this_property": ["r²SCAN+rVV10 single point with band energies, 6 runs (16 atoms, 45 k-points): from 8 s (bands at 15 k-points) to 64 s (bands at 121 k-points) on 16 vCPUs, summing to 3.6 min.", "r²SCAN+rVV10 single point with band energies (16 atoms, 45 k-points, bands at 1 k-point): 27 s on 4 vCPUs (Intel Xeon).", "BoltzTraP2, band interpolation and Boltzmann transport (16 atoms, 10 bands, 614 irreducible k-points): 8 s on 4 vCPUs (Intel Xeon).", "Together these used 59 vCPU-minutes."]}}